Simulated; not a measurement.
{"property": "local vibrational modes of a defect", "host": "β-Ga₂O₃", "formula": "Ga2O3", "defect": "an interstitial O", "symbol": "O_i", "charge": "+1", "space_group_of_the_host": "C2/m", "series": ["Local modes of an interstitial atom in β-Ga₂O₃", "Local modes of O_i in β-Ga₂O₃, by charge", "Local modes of O_i(+1) across hosts"], "method": "Every value is calculated by DFT, and not measured, in the plane-wave PAW program VASP 6.6.1, and is in the meta-GGA r²SCAN unless it's under another method's name. The cell has 80 sites, on the lattice of r²SCAN in our DFT code, with one mean-value k-point, a cutoff of 500 eV and the PAW files Ga_d_GW and O_GW_new. Its charge has a uniform background, and its forces no correction for that. Each run began with a rough one in PBEsol, from neutral atoms, whose mismatch in charge can set off a BRMIX warning there. The form and spin that it starts from were the lowest at this charge in HSE06, in a search of many sites, shapes and spins in our DFT code, on an earlier build, in which this charge is stable for some Fermi levels. That leaves out states whose carrier spreads into the host's bands. Such a search misses a lower form in about 4% of cases. r²SCAN relaxed that start, and moved the light atom (O#1) by ±0.02 Å along three axes. The other force constants began as the perfect supercell's in r²SCAN, with guessed springs for new bonds. Those that a local mode needs were then calculated, by further moves along it, until at least 95% of it lay along calculated moves. That analysis is by our own code. To compare methods, the screened hybrid HSE06 and the GGAs PBEsol and RPBE were each set to relax the defect in that cell, and to move it there along the highest of those modes, up to three (only the highest of a degenerate set), allowing for a small change in their shape. All keep that one lattice. Each method's own would change its values. There is no dispersion term, spin–orbit coupling, temperature or zero-point expansion of the lattice.", "lab_check": "For modes of heavier atoms, r²SCAN passed a check against 45 measured lines in semiconductors, with none in an oxide. It found no mode for one. Its harmonic values of the rest were 2.0% off on average and 9% at worst, and its changes between defects in one host were 8% off, with the right sign in 269 of the 270 that were over 3%. HSE06 was about 2% off, and PBEsol and RPBE 3 to 4% too low. Over both H and heavier atoms, 45 isotope shifts were 4.6% off. Most of the measured lines were read in abstracts, reviews and tables, and no mode in a gap of the host's bands was among them.", "known_error": "In 95 defects in oxides, nitrides and other crystals with wide gaps, a cell of about twice this size changed local modes by 0.5% on average and 2.6% at most, but for one that relaxed otherwise. A 2×2×2 k-mesh changed those of about 120 defects by 0.2% on average and 3% at most. Harder PAW files at 950 eV changed 115 defects' modes by 0.5% on average and 7% at most. Moving every atom changed three defects' by at most 0.2%. A mode near a band's edge can count as local in one cell and not in another, and one can be missed if it's weakly localised, above all in a gap, or if it lies mostly on a displaced neighbour. Under 1,000 cm⁻¹ HSE06's values, which come from its forces, are now and then rough. ", "definitions": "A local mode here lies outside the perfect crystal's phonon bands (over 1% above their top, or in a gap and 2.5% clear of them), and has at least 30% of its kinetic energy on the light atoms and their neighbours. The defect's other atoms may have modes of their own, which are given apart, and only where they were calculated and lie over 2% above the bands. The point group is that of the atoms within about 3 Å of the defect, to 0.05 Å. Modes that it makes degenerate are given as one, at their mean, since the cell's shape and its k-points can split them, and can lower the point group too. Wavenumbers are harmonic unless they're called anharmonic, and are for each element's commonest isotope. Whether a mode shows in infrared absorption or Raman scattering isn't calculated. A light atom's force constants and own wavenumbers are with every other atom held, along its three principal axes, and aren't lines of a spectrum. Its quartiles are those of the wavenumbers among which its kinetic energy along that axis is shared once all atoms move. Inside the host's bands these are rough, since they rest mostly on the perfect crystal's force constants, and are no sharp lines. A small v is a vacancy.", "structure_in_r²SCAN": {"shape": "One O lies 0.87 Å from a 3-fold site of O, with 1 O at 1.34 Å and 1 Ga at 2.00 Å. Of the host's other atoms, these have drawn apart: Ga–O from 1.94 to 2.86 Å.", "point_group": "C1", "atoms_Å": {"O#1": "0.000 0.000 0.000", "O#2": "0.315 -1.292 0.115", "Ga#3": "0.720 0.948 -1.611"}, "largest_force_left_eV/Å": 0.008}, "electrons_in_r²SCAN": {"net_spin_μB": 1, "moments_in_the_atoms'_spheres_μB": {"O#1": 0.43, "O#2": 0.34}, "least_gap_within_one_spin_at_the_k_point_eV": 1.2, "energies_of_other_net_spins_above_it_unrelaxed_eV": {"3 μB": 3.96}}, "top_of_the_host's_phonon_bands_in_r²SCAN": "809 cm⁻¹, from the force constants of a perfect cell of 170 sites. Those lack the long-range field of the longest longitudinal optical waves, which may lie higher, or in a gap. Without that field a gap among the optical bands can also close, and a mode in it then isn't listed.", "local_modes": [{"r²SCAN_wavenumber_cm⁻¹": 1153, "degeneracy": 1, "lies": "43% above the host's phonon bands", "motion": "It mainly stretches O#2–O#1.", "shares_of_its_kinetic_energy": {"O#1": 0.5, "O#2": 0.49}, "moves_for_a_longest_of_1": {"O#1": "-0.21 0.96 -0.17", "O#2": "0.24 -0.96 0.06"}, "changes_of_bonds_with_those_moves": {"O#1–O#2": 1.99, "O#1–Ga#3": -0.52}, "isotopes_in_r²SCAN": [{"change": "¹⁸O in place of ¹⁶O at O#1", "wavenumber_cm⁻¹": 1120, "shift_cm⁻¹": -32.5}, {"change": "¹⁸O in place of ¹⁶O at O#2", "wavenumber_cm⁻¹": 1121, "shift_cm⁻¹": -31.9}], "by_method_cm⁻¹": {"r²SCAN": 1153, "HSE06": 1327, "PBEsol": 1104, "RPBE": 1094}, "methods'_range_as_%_of_their_mean": 20.0}], "light_atoms_in_r²SCAN": [{"atom": "O#1", "neighbours_Å": {"O#2": 1.335, "Ga#3": 2.003}, "angle_between_them_°": 116, "principal_axes": [{"axis": "0.20 -0.96 0.20", "force_constant_eV/Å²": 41.6, "own_wavenumber_cm⁻¹": 841, "quartiles_cm⁻¹": [260, 1150, 1150]}, {"axis": "-0.31 0.13 0.94", "force_constant_eV/Å²": 8.64, "own_wavenumber_cm⁻¹": 383, "quartiles_cm⁻¹": [340, 400, 420]}, {"axis": "0.93 0.25 0.27", "force_constant_eV/Å²": 4.24, "own_wavenumber_cm⁻¹": 268, "quartiles_cm⁻¹": [200, 230, 270]}]}], "bonds_by_method_Å": {"O#1–O#2": {"r²SCAN": 1.335, "HSE06": 1.299, "PBEsol": 1.346, "RPBE": 1.353}}, "host_crystal": {"primitive_cell_Å": ["0.0000 3.0398 0.0000", "-1.3888 0.0000 5.6410", "6.1283 -1.5199 0.0022"], "supercell_matrices": {"80 sites": [[-1, 1, -1], [2, 0, -1], [-3, -1, -1]]}}, "run_times": ["r²SCAN relaxation, force constants and local modes, in VASP, in the small cell (81 atoms): 2,498 s on 16 vCPUs (AMD EPYC).", "HSE06 relaxation and displacements, in VASP, in the small cell (81 atoms): 5,288 s on 32 vCPUs (Intel Xeon).", "PBEsol relaxation and displacements, in VASP, in the small cell (81 atoms): 1,127 s on 16 vCPUs (AMD EPYC).", "RPBE relaxation and displacements, in VASP, in the small cell (81 atoms): 960 s on 16 vCPUs (AMD EPYC).", "r²SCAN single point at another spin, in VASP, in the small cell (81 atoms): 368 s on 16 vCPUs (Intel Xeon)."]}